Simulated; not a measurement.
{"formula": "Fr2KSbI6", "space_group": "Fm-3m", "property": "band gap", "method": {"name": "HSE06, without phonons or spin–orbit coupling, but for the values that name the coupling", "program": "dft", "known_error": "In our tests on 31 oxides and halides of Zn, Cd, Ga, In, Ge, Sn or Sb, HSE06's gap was nearly always narrower than the measured one, by 0.55 eV on average."}, "notes": ["The change that spin–orbit coupling makes to the gap is from HSE06 made self-consistent with it.", "The remaining notes are on the crystal's structure and ground state.", "Nearly all the compounds of Fr from which the hull is built are copies of like elements' compounds, so a missing competing phase is likelier than usual."], "structure": {"cell": {"a": 12.518}, "sites": [["Fr", "8c", 0.25, 0.25, 0.25], ["K", "4a", 0, 0, 0], ["Sb", "4b", 0.5, 0.5, 0.5], ["I", "24e", 0.2611, 0, 0]], "relaxed_in": "r²SCAN+rVV10", "starting_structure": "a guess, made by putting other elements into another crystal's structure, with its cell estimated from like compounds, by learned potentials and a fit to DFT's volumes"}, "values": {"band_gap_eV": 2.97, "gap_type": "indirect, but nearly direct", "valence_top_at": "W", "conduction_bottom_at": "L", "least_direct_gap_eV": 2.99, "least_direct_gap_at": "L", "band_gap_with_spin_orbit_eV": 2.76, "gap_type_with_spin_orbit": "direct, or nearly so", "least_direct_gap_with_spin_orbit_eV": 2.76}, "ground_state": {"method": "r²SCAN+rVV10", "program": "dft", "energy_above_hull_meV_per_atom": 59, "band_gap_eV": 2.6, "band_gap_with_spin_orbit_eV": 2.41, "magnetic_order": "none"}, "run_times": {"this_property": ["HSE06 single point with band energies, 2 runs (10 atoms): 15 s (2×2×2 k-mesh, bands at 1 k-point) and 34 s (3×3×3 k-mesh, bands at 4 k-points) on 32 vCPUs (Intel Xeon).", "HSE06+SOC single point with band energies (10 atoms, 2×2×2 k-mesh, bands at 1 k-point): 6.4 min on 32 vCPUs (Intel Xeon).", "Together these used 3.8 vCPU-hours."]}}